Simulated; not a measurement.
{"series": "Adsorption of oxidants on hydroxylated monoclinic ZrO₂(-111), with 2.3 terminal OH, 2.3 bridging OH and 2.3 H₂O per nm²", "what_changes": "the oxidant", "about": "These values are gathered from the members' own records, and the series may have further members that aren't given here. A pair of members is compared in the methods that have both. The methods disagree on it if two put it in opposite orders, each by more than any stated margin, and it's otherwise too close to tell if one is within that margin. Signs are counted likewise. A percentage is null where the mean size is within the margin. Agreement between methods doesn't show that they're right.", "quantities": [{"quantity": "adsorption energy, in eV", "methods_and_checks": ["Plane-wave PAW DFT, with one adsorbate in a periodic slab's cell. A learned potential proposed the poses, r²SCAN+rVV10 relaxed the best, and the other functionals took its lowest structure, which they relaxed again on metals and left as it was elsewhere, so another form may be lower in them. Each value is for the lowest structure found in which the adsorbate stays whole, counted from the clean slab and the free adsorbate, and is negative for binding. A member that reacted in every start, or in effect in its lowest structure, is missing. Reactions weren't searched for and no barrier was calculated, so a member with no remark on a lower product may be only metastable too. Members can also differ in their cell, as each one's coverage shows, and unlike surfaces in their slab's thickness and in how fully they're ended."], "members": [{"member": "H2O", "note": "0.8 per nm²; O bonded to the surface's Zr at 2.31 Å, hydrogen-bonded; its class is unchecked against measurements", "r²SCAN+rVV10": -1.06, "rev-vdW-DF2": -0.91, "RPBE-D3": -0.77, "HSE06-D3": -1.01, "ωB97M-V": -1.02}, {"member": "O2", "note": "0.8 per nm²; O partly bonded to the surface's Zr at 2.83 Å; its class is unchecked against measurements", "r²SCAN+rVV10": -0.23, "rev-vdW-DF2": -0.16, "RPBE-D3": -0.1, "HSE06-D3": -0.17, "ωB97M-V": -0.21}, {"member": "O3", "note": "0.8 per nm²; O bonded to the surface's Zr at 2.39 Å; its class is unchecked against measurements", "r²SCAN+rVV10": -0.86, "rev-vdW-DF2": -0.7, "RPBE-D3": -0.4, "HSE06-D3": -0.39, "ωB97M-V": -0.43}], "agreement": {"margin": 0.05, "all methods": {"on_each_member's_sign": {"agree": 3, "disagree": 0}, "on_each_pair's_order": {"agree": 3, "disagree": 0}}, "rev-vdW-DF2 against r²SCAN+rVV10": {"on_each_member's_sign": {"agree": 3, "disagree": 0}, "on_each_pair's_order": {"agree": 3, "disagree": 0}, "mean_difference": 0.127, "mean_absolute_difference_as_percent_of_the_mean_size": 17.7, "mean_absolute_difference_in_changes_between_members_as_percent_of_their_mean_size": 10.8}, "RPBE-D3 against r²SCAN+rVV10": {"on_each_member's_sign": {"agree": 3, "disagree": 0}, "on_each_pair's_order": {"agree": 3, "disagree": 0}, "mean_difference": 0.293, "mean_absolute_difference_as_percent_of_the_mean_size": 40.9, "mean_absolute_difference_in_changes_between_members_as_percent_of_their_mean_size": 39.8}, "HSE06-D3 against r²SCAN+rVV10": {"on_each_member's_sign": {"agree": 3, "disagree": 0}, "on_each_pair's_order": {"agree": 3, "disagree": 0}, "mean_difference": 0.193, "mean_absolute_difference_as_percent_of_the_mean_size": 27.0, "mean_absolute_difference_in_changes_between_members_as_percent_of_their_mean_size": 50.6}, "ωB97M-V against r²SCAN+rVV10": {"on_each_member's_sign": {"agree": 3, "disagree": 0}, "on_each_pair's_order": {"agree": 3, "disagree": 0}, "mean_difference": 0.163, "mean_absolute_difference_as_percent_of_the_mean_size": 22.8, "mean_absolute_difference_in_changes_between_members_as_percent_of_their_mean_size": 49.4}}}]}